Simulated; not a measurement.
{"material": "Pnma Ca₂GeO₄(101) on Cmc2₁ Ag₂GeS₃(100)", "family": "junctions of semiconductors and insulators", "design": {"substrate": "Ag2GeS3", "film": "Ca2GeO4", "fit": 1}, "method": "One abrupt interface between two stoichiometric slabs in vacuum, at 0 K, with the film strained to the substrate. Indices are on the axes of each space group's standard setting. Each crystal was relaxed beforehand in r²SCAN+rVV10 in VASP. The learned potential PET-MAD ranked its faces and endings, and with D3 chose the arrangement, and but for magnetic metals and some other magnets set the film's thinning and inner displacements and each slab's far face, which DFT holds as they are. r²SCAN+rVV10 in our DFT code (PAW, 480 eV, dipole correction) relaxed up to 6 Å on each side of the interface, and the same atoms of each slab alone, for up to three pairs of endings. The values are those of the pair with the highest work of separation less the cost of its two cuts, which is the potential's less what the bare slabs gain in DFT. Band edges are those of the unstrained bulk crystals in HSE06, plus any spin–orbit shift from r²SCAN in VASP, lined up by the atoms' potentials in each slab's middle, and followed to the interface along any field there.", "check_against_measurements": {"summary": "The valence offsets were compared with published measurements on 103 pairs, whatever face was measured, and the conduction offsets on 40, many of them derived from measured gaps. They were 0.91 and 0.93 eV off (root mean square). Half of the valence offsets were within 0.38 eV, but 19 missed by over 1 eV, and the worst by 3.9 eV. Sorted afterwards, those with a face that is said to be made neutral by a partly filled plane, or with a warning of a field, did no better than predicting no change, and those with a gap of over 6 eV were about 1.2 eV off. The work and the dipole are unchecked. About a fifth of the library was added after this comparison: most of its magnets, ordered alloys and semimetals, every crystal of over 24 atoms, and those with Pr, Nd or a noble gas.", "properties": {"valence offset": {"bar": "missed, with a mean error in a change of 0.92 eV, against a bar of 0.35 and 1.76 for predicting no change", "least_change_taken_as_resolved": "0.95 eV"}, "conduction offset": {"bar": "missed, with a mean error in a change of 0.70 eV, against a bar of 0.35 and 1.42 for predicting no change", "least_change_taken_as_resolved": "0.95 eV"}}}, "warnings": ["Only those faces of Ca₂GeO₄ that have small cells were tried, so it may have one of lower energy.", "Nothing tests how far the two crystals would react in time, or whether this interface could be grown. Other faces, endings or oxygen contents can give very different values."], "caution": "Some of these results are doubtful; see the notes after them.", "substrate": {"formula": "Ag2GeS3", "space_group": "Cmc2_1", "lattice_lengths_A": [11.71, 6.995, 6.43], "face": "(100)", "cells_in_the_ending": 1, "outer_planes_before_relaxing": "Ag₂S₂, Ge₂S₂ at 1.8 Å", "on_the_relaxed_bare_face": "each element's outermost atom lies at a depth of 0.0 Å for S, 0.7 Å for Ag and 1.9 Å for Ge", "hse06_gap_eV": 1.62, "r2scan_rvv10_gap_without_spin_orbit_coupling_eV": 0.92, "spin_orbit_coupling_included": true, "bare_ionisation_energy_eV": 6.19, "bare_electron_affinity_eV": 4.57}, "film": {"formula": "Ca2GeO4", "space_group": "Pnma", "lattice_lengths_A": [11.354, 6.769, 5.237], "face": "(101)", "cells_in_the_ending": 1, "outer_planes_before_relaxing": "Ca₂, O₃ at 0.6 Å, Ca₂O at 1.3 Å, GeO₂ at 1.6 Å (the cut goes through a plane of Ca₄, and leaves it partly filled, with Ca₂)", "on_the_relaxed_bare_face": "each element's outermost atom lies at a depth of 0.0 Å for Ca, 0.3 Å for O and 1.2 Å for Ge", "note": "The lattice lengths are the unstrained crystal's, and the bare levels the strained film's.", "hse06_gap_eV": 5.45, "r2scan_rvv10_gap_without_spin_orbit_coupling_eV": 4.23, "spin_orbit_coupling_included": true, "bare_ionisation_energy_eV": 5.65, "bare_electron_affinity_eV": 0.2}, "fit": "1 cell of Ca₂GeO₄(101) on 2 of Ag₂GeS₃(100), with [010] along [010], in 90.0 Å² and 208 atoms; the film is strained by +3.3% and +2.9% in the plane and −1.9% along its normal", "values": {"valence_offset_eV": -1.36, "conduction_offset_eV": 2.47, "work_of_separation_J_per_m2": 0.78, "shortest_distance_across_A": 2.24, "interface_dipole_eV": -1.9, "alignment": "straddling (type I), with the lower conduction edge in Ag₂GeS₃ and the higher valence edge in Ag₂GeS₃"}, "standard_errors": {}, "definitions": {"valence_offset_eV": "The film's valence edge less the substrate's.", "conduction_offset_eV": "The film's conduction edge less the substrate's.", "work_of_separation_J_per_m2": "The energy to part the interface into two relaxed slabs, with the film still strained.", "shortest_distance_across_A": "The shortest distance between an atom of the substrate and one of the film.", "interface_dipole_eV": "How far joining raises the film's levels against the substrate's, from where a common vacuum level puts them."}, "search": ["the learned potential PET-MAD, with D3's dispersion, relaxed 32 placings, and has a work of separation of 0.83 J/m² for this one", "Ag₂GeS₃ ends, before relaxing and in one cell of its face, in Ag₂S₂, Ge₂S₂ at 1.8 Å", "Ca₂GeO₄ ends, before relaxing and in one cell of its face, in Ca₂, O₃ at 0.6 Å, Ca₂O at 1.3 Å, GeO₂ at 1.6 Å (the cut goes through a plane of Ca₄, and leaves it partly filled, with Ca₂)"], "other_endings": [], "bonding": "shortest distance across 2.24 Å (O–Ag, the film's atom first); contacts within 1.17 times their covalent radii and 0.7 Å of both atoms' shortest: O–Ag 3.3 per nm² at 2.24–2.40 Å, Ca–S 6.7 per nm² at 2.96–3.14 Å, Ca–Ag 1.1 per nm² at 3.62 Å", "structure": {"cell_A": [[0.0, 6.995, 0.0], [-12.861, 0.0, 0.0], [0.0, 0.0, 56.0]], "symbols": "S S Ag Ag Ge Ge S S Ag Ag S S S S Ag Ag Ge Ge S S Ag Ag S S S S Ag Ag Ge Ge S S Ag Ag S S S S Ag Ag Ge Ge S S Ag Ag S S S S Ag Ag Ge Ge S S Ag Ag S S S S Ag Ag Ge Ge S S Ag Ag S S S S Ag Ag Ge Ge S S Ag Ag S S S S Ag Ag Ge Ge S S Ag Ag S S Ca Ca O O O O Ca Ca O O Ge O O Ge Ge O O Ge O O Ca Ca O O O O Ca Ca Ca Ca O O O O Ca Ca O O Ge O O Ge Ge O O Ge O O Ca Ca O O O O Ca Ca Ca Ca O O O O Ca Ca O O Ge O O Ge Ge O O Ge O O Ca Ca O O O O Ca Ca Ca Ca O O O O Ca Ca O O Ge O O Ge Ge O O Ge O O Ca Ca O O O O Ca Ca", "substrate_atoms": 96, "positions_from_the_learned_potential_A": [[-5.7, 2.04, 7.47], [-2.49, 4.96, 7.47], [-3.41, 2.77, 8.12], [-0.21, 4.23, 8.12], [-3.01, 5.89, 9.35], [-6.22, 1.11, 9.36], [-5.33, 6.01, 9.42], [-2.12, 0.99, 9.43], [-12.85, 4.48, 11.21], [-3.21, 2.52, 11.2], [-2.47, 4.89, 11.22], [-5.69, 2.11, 11.22], [-5.72, 5.64, 13.39], [-2.5, 1.36, 13.39], [-3.22, 5.96, 13.43], [-0.01, 1.04, 13.43], [-3.03, 2.38, 15.24], [-6.25, 4.62, 15.24], [-5.37, 2.51, 15.24], [-2.15, 4.49, 15.24], [-0.01, 1.04, 17.04], [-3.22, 5.96, 17.04], [-2.5, 1.36, 17.08], [-5.72, 5.64, 17.08], [-5.72, 2.14, 19.25], [-2.5, 4.86, 19.25], [-3.22, 2.46, 19.29], [-0.01, 4.53, 19.29], [-3.03, 5.87, 21.09], [-6.25, 1.12, 21.09], [-5.37, 6.01, 21.09], [-2.15, 0.99, 21.09], [-0.01, 4.53, 22.89], [-3.22, 2.46, 22.89], [-2.5, 4.86, 22.94], [-5.72, 2.14, 22.94], [-5.58, 5.63, 25.07], [-2.37, 1.4, 25.11], [-3.07, 6.01, 25.18], [-12.69, 1.1, 25.26], [-3.04, 2.38, 26.92], [-6.18, 4.58, 26.88], [-5.37, 2.46, 26.78], [-2.1, 4.49, 27.01], [-0.57, 6.95, 30.14], [-3.12, 6.03, 28.82], [-2.64, 1.52, 28.86], [-5.59, 5.43, 28.81], [-12.13, 2.04, 7.47], [-8.92, 4.96, 7.47], [-9.84, 2.77, 8.12], [-6.64, 4.23, 8.12], [-9.44, 5.89, 9.35], [-12.65, 1.11, 9.36], [-11.76, 6.01, 9.42], [-8.55, 0.99, 9.43], [-6.42, 4.48, 11.21], [-9.64, 2.52, 11.2], [-8.9, 4.89, 11.22], [-12.12, 2.11, 11.22], [-12.15, 5.64, 13.39], [-8.93, 1.36, 13.39], [-9.65, 5.96, 13.43], [-6.44, 1.04, 13.43], [-9.46, 2.38, 15.24], [-12.68, 4.62, 15.24], [-11.8, 2.51, 15.24], [-8.59, 4.49, 15.24], [-6.44, 1.04, 17.04], [-9.65, 5.96, 17.04], [-8.93, 1.36, 17.08], [-12.15, 5.64, 17.08], [-12.15, 2.14, 19.25], [-8.93, 4.86, 19.25], [-9.65, 2.46, 19.29], [-6.44, 4.53, 19.29], [-9.46, 5.87, 21.09], [-12.68, 1.12, 21.09], [-11.8, 6.01, 21.09], [-8.59, 0.99, 21.09], [-6.44, 4.53, 22.89], [-9.65, 2.46, 22.89], [-8.93, 4.86, 22.94], [-12.15, 2.14, 22.94], [-12.11, 5.63, 25.11], [-8.98, 1.45, 25.12], [-9.61, 6.03, 25.11], [-6.56, 0.89, 25.03], [-9.46, 2.45, 26.99], [-12.6, 4.63, 26.96], [-11.79, 2.51, 27.18], [-8.53, 4.57, 26.93], [-6.54, 0.6, 28.12], [-9.44, 5.77, 28.85], [-8.77, 1.41, 28.75], [-12.0, 5.52, 28.85], [-9.03, 0.13, 48.53], [-2.4, 6.71, 48.42], [-0.19, 3.16, 48.12], [-0.28, 0.13, 48.16], [-7.58, 1.6, 48.17], [-8.01, 5.34, 47.7], [-12.2, 5.06, 47.31], [-5.84, 5.15, 47.03], [-3.5, 5.26, 47.19], [-2.46, 1.49, 47.22], [-0.67, 1.71, 47.33], [-10.35, 3.82, 46.55], [-10.26, 6.58, 46.77], [-6.91, 1.67, 46.59], [-9.22, 5.14, 46.4], [-5.9, 3.08, 46.18], [-5.85, 0.28, 46.2], [-2.65, 5.14, 45.65], [-0.86, 5.16, 45.7], [-0.04, 1.65, 45.66], [-10.47, 1.72, 45.48], [-3.96, 1.64, 45.45], [-8.1, 1.65, 45.26], [-8.39, 5.17, 44.85], [-2.99, 3.7, 44.69], [-2.99, 6.55, 44.64], [-7.01, 6.93, 44.1], [-0.6, 6.92, 44.15], [-0.59, 3.38, 44.15], [-7.02, 3.38, 44.09], [-11.08, 3.08, 43.56], [-11.07, 0.24, 43.58], [-5.51, 1.66, 43.49], [-5.9, 5.16, 43.04], [-10.0, 5.15, 42.87], [-3.56, 5.15, 42.79], [-1.05, 5.14, 42.62], [-0.4, 1.64, 42.57], [-11.47, 1.65, 42.58], [-8.1, 3.74, 42.03], [-8.09, 6.56, 42.03], [-4.72, 1.65, 41.93], [-7.07, 5.15, 41.68], [-3.69, 3.06, 41.59], [-3.69, 0.25, 41.58], [-0.32, 5.15, 41.03], [-11.39, 5.16, 41.05], [-10.74, 1.66, 40.99], [-8.23, 1.65, 40.82], [-1.79, 1.66, 40.74], [-5.89, 1.65, 40.58], [-6.27, 5.16, 40.12], [-0.71, 3.73, 40.04], [-0.69, 6.56, 40.03], [-4.77, 6.9, 39.47], [-11.2, 6.9, 39.48], [-11.2, 3.4, 39.48], [-4.76, 3.4, 39.47], [-8.82, 3.07, 38.92], [-8.84, 0.24, 38.92], [-3.26, 1.65, 38.83], [-3.64, 5.16, 38.38], [-7.74, 5.15, 38.21], [-1.3, 5.15, 38.13], [-11.66, 5.14, 37.96], [-11.0, 1.64, 37.9], [-9.21, 1.65, 37.92], [-5.85, 3.74, 37.36], [-5.84, 6.56, 37.37], [-2.46, 1.65, 37.27], [-4.82, 5.15, 37.02], [-1.43, 3.06, 36.92], [-1.44, 0.25, 36.92], [-10.92, 5.15, 36.37], [-9.13, 5.16, 36.38], [-8.48, 1.66, 36.33], [-5.97, 1.65, 36.16], [-12.4, 1.66, 36.08], [-3.63, 1.65, 35.91], [-4.0, 5.16, 35.47], [-11.32, 3.73, 35.38], [-11.33, 6.57, 35.4], [-2.51, 6.9, 34.81], [-8.96, 6.91, 34.8], [-8.92, 3.42, 34.83], [-2.52, 3.42, 34.84], [-6.56, 3.06, 34.32], [-6.56, 0.25, 34.23], [-1.02, 1.7, 34.21], [-1.44, 5.16, 33.63], [-5.58, 5.15, 33.52], [-11.91, 5.19, 33.43], [-9.51, 5.15, 33.4], [-8.72, 1.68, 33.25], [-6.93, 1.68, 33.26], [-3.67, 3.7, 32.74], [-3.67, 6.55, 32.69], [-0.22, 1.67, 32.65], [-2.68, 5.12, 32.34], [-12.19, 3.11, 32.09], [-11.98, 0.35, 32.39], [-8.81, 5.16, 31.78], [-7.05, 5.0, 31.84], [-6.12, 1.83, 31.71], [-3.81, 1.62, 31.71], [-10.14, 1.65, 31.51], [-1.5, 1.61, 31.42], [-2.04, 5.0, 30.72], [-9.21, 3.7, 30.86], [-9.37, 6.58, 30.93], [-7.07, 3.35, 30.34], [-0.64, 3.38, 30.18]], "relaxed_positions_A": [[-5.7, 2.04, 7.47], [-2.49, 4.96, 7.47], [-3.41, 2.77, 8.12], [-0.21, 4.23, 8.12], [-3.01, 5.89, 9.35], [-6.22, 1.11, 9.36], [-5.33, 6.01, 9.42], [-2.12, 0.99, 9.43], [-12.85, 4.48, 11.21], [-3.21, 2.52, 11.2], [-2.47, 4.89, 11.22], [-5.69, 2.11, 11.22], [-5.72, 5.64, 13.39], [-2.5, 1.36, 13.39], [-3.22, 5.96, 13.43], [-0.01, 1.04, 13.43], [-3.03, 2.38, 15.24], [-6.25, 4.62, 15.24], [-5.37, 2.51, 15.24], [-2.15, 4.49, 15.24], [-0.01, 1.04, 17.04], [-3.22, 5.96, 17.04], [-2.5, 1.36, 17.08], [-5.72, 5.64, 17.08], [-5.72, 2.14, 19.25], [-2.5, 4.86, 19.25], [-3.22, 2.46, 19.29], [-0.01, 4.53, 19.29], [-3.03, 5.87, 21.09], [-6.25, 1.12, 21.09], [-5.37, 6.01, 21.09], [-2.15, 0.99, 21.09], [-0.01, 4.53, 22.89], [-3.22, 2.46, 22.89], [-2.5, 4.86, 22.94], [-5.72, 2.14, 22.94], [-5.59, 5.61, 25.07], [-2.39, 1.38, 25.09], [-3.09, 5.99, 25.18], [-12.72, 1.11, 25.26], [-3.04, 2.37, 26.91], [-6.18, 4.54, 26.86], [-5.39, 2.42, 26.82], [-2.11, 4.48, 27.0], [-0.57, 6.94, 30.18], [-3.11, 6.0, 28.87], [-2.61, 1.51, 28.85], [-5.59, 5.39, 28.79], [-12.13, 2.04, 7.47], [-8.92, 4.96, 7.47], [-9.84, 2.77, 8.12], [-6.64, 4.23, 8.12], [-9.44, 5.89, 9.35], [-12.65, 1.11, 9.36], [-11.76, 6.01, 9.42], [-8.55, 0.99, 9.43], [-6.42, 4.48, 11.21], [-9.64, 2.52, 11.2], [-8.9, 4.89, 11.22], [-12.12, 2.11, 11.22], [-12.15, 5.64, 13.39], [-8.93, 1.36, 13.39], [-9.65, 5.96, 13.43], [-6.44, 1.04, 13.43], [-9.46, 2.38, 15.24], [-12.68, 4.62, 15.24], [-11.8, 2.51, 15.24], [-8.59, 4.49, 15.24], [-6.44, 1.04, 17.04], [-9.65, 5.96, 17.04], [-8.93, 1.36, 17.08], [-12.15, 5.64, 17.08], [-12.15, 2.14, 19.25], [-8.93, 4.86, 19.25], [-9.65, 2.46, 19.29], [-6.44, 4.53, 19.29], [-9.46, 5.87, 21.09], [-12.68, 1.12, 21.09], [-11.8, 6.01, 21.09], [-8.59, 0.99, 21.09], [-6.44, 4.53, 22.89], [-9.65, 2.46, 22.89], [-8.93, 4.86, 22.94], [-12.15, 2.14, 22.94], [-12.12, 5.65, 25.09], [-8.98, 1.45, 25.1], [-9.62, 6.03, 25.11], [-6.54, 0.91, 25.04], [-9.46, 2.47, 26.97], [-12.62, 4.63, 26.94], [-11.79, 2.51, 27.15], [-8.54, 4.58, 26.93], [-6.62, 0.53, 28.14], [-9.48, 5.71, 28.89], [-8.83, 1.41, 28.74], [-12.02, 5.54, 28.83], [-9.02, 0.13, 48.55], [-2.39, 6.72, 48.44], [-0.18, 3.16, 48.14], [-0.27, 0.14, 48.18], [-7.57, 1.61, 48.19], [-8.0, 5.35, 47.72], [-12.18, 5.06, 47.33], [-5.83, 5.16, 47.05], [-3.48, 5.26, 47.21], [-2.45, 1.49, 47.24], [-0.66, 1.72, 47.34], [-10.33, 3.83, 46.57], [-10.25, 6.58, 46.79], [-6.89, 1.68, 46.61], [-9.21, 5.14, 46.42], [-5.89, 3.08, 46.2], [-5.84, 0.29, 46.22], [-2.63, 5.14, 45.67], [-0.85, 5.16, 45.72], [-0.02, 1.66, 45.68], [-10.46, 1.72, 45.5], [-3.95, 1.65, 45.47], [-8.09, 1.66, 45.28], [-8.37, 5.18, 44.87], [-2.98, 3.71, 44.71], [-2.98, 6.56, 44.66], [-6.99, 6.94, 44.12], [-0.59, 6.92, 44.17], [-0.58, 3.39, 44.17], [-7.01, 3.39, 44.11], [-11.07, 3.09, 43.58], [-11.05, 0.24, 43.6], [-5.5, 1.67, 43.51], [-5.89, 5.16, 43.06], [-9.98, 5.15, 42.89], [-3.54, 5.16, 42.81], [-1.04, 5.14, 42.64], [-0.39, 1.64, 42.59], [-11.45, 1.66, 42.6], [-8.09, 3.74, 42.05], [-8.08, 6.56, 42.05], [-4.7, 1.66, 41.95], [-7.06, 5.15, 41.7], [-3.67, 3.07, 41.61], [-3.68, 0.25, 41.6], [-0.31, 5.15, 41.05], [-11.38, 5.17, 41.06], [-10.72, 1.66, 41.01], [-8.22, 1.65, 40.84], [-1.78, 1.66, 40.76], [-5.88, 1.65, 40.6], [-6.26, 5.16, 40.14], [-0.7, 3.73, 40.06], [-0.68, 6.57, 40.05], [-4.75, 6.91, 39.49], [-11.19, 6.9, 39.49], [-11.18, 3.41, 39.5], [-4.75, 3.41, 39.49], [-8.8, 3.07, 38.93], [-8.83, 0.24, 38.94], [-3.25, 1.65, 38.85], [-3.63, 5.16, 38.4], [-7.73, 5.15, 38.23], [-1.29, 5.16, 38.15], [-11.64, 5.14, 37.98], [-10.99, 1.64, 37.92], [-9.2, 1.66, 37.94], [-5.83, 3.74, 37.38], [-5.82, 6.56, 37.39], [-2.45, 1.66, 37.29], [-4.8, 5.15, 37.04], [-1.42, 3.07, 36.94], [-1.43, 0.25, 36.94], [-10.91, 5.15, 36.39], [-9.12, 5.17, 36.4], [-8.47, 1.66, 36.35], [-5.96, 1.65, 36.18], [-12.38, 1.66, 36.1], [-3.62, 1.65, 35.93], [-3.99, 5.17, 35.49], [-11.31, 3.74, 35.39], [-11.32, 6.58, 35.41], [-2.5, 6.9, 34.85], [-8.95, 6.92, 34.83], [-8.91, 3.42, 34.85], [-2.51, 3.43, 34.87], [-6.56, 3.07, 34.34], [-6.55, 0.25, 34.25], [-1.02, 1.7, 34.23], [-1.43, 5.16, 33.66], [-5.57, 5.15, 33.56], [-11.9, 5.2, 33.45], [-9.49, 5.16, 33.42], [-8.72, 1.68, 33.27], [-6.93, 1.68, 33.28], [-3.66, 3.71, 32.76], [-3.66, 6.55, 32.71], [-0.23, 1.67, 32.67], [-2.66, 5.13, 32.37], [-12.19, 3.11, 32.12], [-11.99, 0.34, 32.39], [-8.79, 5.18, 31.81], [-7.03, 5.0, 31.86], [-6.11, 1.82, 31.73], [-3.81, 1.63, 31.75], [-10.14, 1.65, 31.54], [-1.51, 1.62, 31.43], [-2.02, 5.01, 30.76], [-9.21, 3.72, 30.89], [-9.34, 6.59, 30.95], [-7.06, 3.34, 30.38], [-0.64, 3.38, 30.22]], "largest_force_eV_per_A": 0.052}, "notes_on_the_results": {"warnings": ["In the slab of Ca₂GeO₄, the elements' potentials have shifted from the bulk's by amounts that differ by 0.39 eV, and their mean places its edges.", "Ca₂GeO₄'s bare levels, and so the dipole, are those of its partly filled plane, and may be far from a real surface's. So may the line-up, where the crystals hardly bond.", "The joined cell has rearranged, moving an atom of Ag in Ag₂GeS₃ by 1.9 Å, and another search could end elsewhere."]}, "run_times": ["structure search with the learned potential PET-MAD and D3 (208 atoms): 634 s on 16 vCPUs (AMD EPYC).", "r²SCAN+rVV10 potentials and edges of a bulk crystal in our DFT code, 2 runs (12 to 28 atoms): 7 to 8 s each on 16 vCPUs (AMD EPYC).", "HSE06 band edges of a bulk crystal in our DFT code (12 atoms): 14 s on 16 vCPUs (AMD EPYC).", "HSE06 band edges of a bulk crystal in our DFT code (28 atoms): 22 s on 60 vCPUs (AMD EPYC).", "r²SCAN+rVV10 relaxation of a slab in our DFT code, 3 runs (96 to 208 atoms): 139 to 984 s each on 16 vCPUs (Intel Xeon).", "r²SCAN+rVV10 single point of a slab in our DFT code, 3 runs (96 to 208 atoms): 70 to 814 s each on 16 vCPUs (Intel Xeon)."]}